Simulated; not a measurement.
{"reaction": "Hf(N(CH3)2)3Cp + cyclo[CH2SiH2CH2SiH2] → Hf(CH2SiH2CH2SiH2(cyclo[CHCHCHCHCH]))(N(CH3)2)3", "site": "cyclo[CH2SiH2CH2SiH2] stands for a carbosilane ring of two Si. The surface is a low-k SiOCH.", "what": "Exchange, which opens the ring. It breaks Hf–C and Si–C, and makes Hf–C and Si–C.", "abbreviations": {"Cp": "cyclopentadienyl, C5H5"}, "about": "In area-selective deposition, unwanted growth often starts at a few sites or flaws of the surface that should stay bare. This is one first reaction at such a site, of a precursor, a fragment of one, an inhibitor, a co-reactant or a by-product. The second reactant is a small molecule that stands for one site of a surface, and its other groups only cap the bonds that would go on into the solid. It's free in the gas, so it lacks the solid's stiffness, crowding and neighbouring sites, and a cap that bends round and binds can set a value or a trend. Each molecule is taken as a monomer, though some dimerise, as many of Al's do. The entropies and rates are those of two free molecules, so they don't give a chance of sticking to a surface. The reaction was listed by rule, so the same pair may react faster in another way, and its molecules may never have been made. A complex may be held by a cap, and needn't be the lowest. Formulas show which atoms were joined at the start, and no multiple bonds.", "method": {"program": "PySCF 2.15.1, in Gaussian basis sets with density fitting. Elements beyond Kr have scalar-relativistic core potentials, and lighter ones no relativity.", "search": "The learned potential OrbMol-v2 searched each molecule's shapes, conformers and spins. It sought the path from random guesses with the bonds half made, and by drawing the free molecules together, and followed each saddle down on both sides. Isomers of one complex are taken to interconvert freely.", "structures": "The lowest few forms of each molecule and the lowest path's saddles were relaxed in ωB97X-D3(BJ), in def2-TZVP with def2-SVP on C and H. So were that path's intermediates, and the reactants' complex and the deepest one where the potential binds them by over 34 kJ/mol, in one whole spin. That functional also gave the harmonic vibrations (by finite differences), the dipoles, the Mayer bond orders and the Hirshfeld charges, whose free atoms are spherical, spin-restricted Hartree–Fock ones.", "energies": "Single points on those structures in def2-TZVPD, with no counterpoise correction. ωB97M-V is the main method, and each molecule has the spin that is lowest in it. Open shells are unrestricted, and so is a singlet saddle, pair's complex or molecule with a partly filled d shell, where ωB97X-D3(BJ) finds that lower. Those states were tested for stability only in that functional, from which the others start. The d⁰ molecules of Cr, Ru and Os were tested too, unless a doubt says otherwise, but are taken as open shells only where all four functionals prefer that by 8 kJ/mol or more, since exact exchange favours it. Other singlet molecules are restricted and untested. r²SCAN has no exact exchange, and usually puts barriers too low. Spin–orbit coupling is left out, but for the levels of free O, OH and halogen atoms, which are from separate first-order PBE0 runs in our DFT code.", "thermal_terms": "Ideal gases at 1 bar, of rigid rotors with unscaled harmonic vibrations, each in one conformer. The entropy of modes under about 100 cm⁻¹ is damped by Grimme's formula. All the methods share these terms.", "rates": "Transition-state theory from the free reactants over each saddle, with Eckart's tunnelling. That is in series with their meeting, as hard spheres 5 Å across, and with the products' parting, by detailed balance with such a meeting (or for a single product, with its falling apart at kT/h). They're forward rates, in the limit of high pressure, with any complex in a steady state. An error of 10 kJ/mol changes one eightfold at 300 °C. The shared entropies' error can be tenfold too, and isn't in the spread."}, "known_errors": ["Against measurements on small molecules, ωB97M-V missed three of our five marks. Its reaction enthalpies are off by 7 kJ/mol on average (8%) in 27 cases with no transition metal, which passed, and by 20 (24%) in 14 with one, which missed. Its 16 rates of abstraction are off threefold on average, which passed. Its 12 other rates are off twentyfold, and their changes between like cases by 106%, which missed. The worst are its only two of transition metals: Ti(NMe2)4 with NH3 is ten million times too slow, for no known reason, and Fe(CO)4 with H2, which changes spin, 20,000 times too fast. Its 20 activation energies are off by 7 kJ/mol (42%), which missed. In that order CCSD(T), which lacks that Ti case, is off by 6%, 16%, elevenfold, eightfold and 21%. Four more cases have no calculated rate. Nearly all the rates are of silanes and germanes, and none is of Mo, W, Ru, Rh or Ir, nor of an exchange between centres, a silylation, an addition to an oxo or a transfer of O.", "In 47 random cases with a rate, most of them small, a separate search from other random starts gave one over ten times higher in 1 (2%), by 300,000 times, and over ten times lower in 2.", "DFT refines only the potential's lowest saddle for a stage, unless that fails. ", "No site's model was checked against a measurement on a surface. So a small difference between two sites may be chance."], "molecules": {"Hf(N(CH3)2)3Cp": {"spin": "singlet", "reacting_bonds": ["Hf–C 2.51 Å, order 0.35; summed over that group's 5 donor atoms, 1.60"], "charges_e": ["Hf +0.63"], "dipole_D": 0.23, "symmetry_number": 1}, "cyclo[CH2SiH2CH2SiH2]": {"spin": "singlet", "reacting_bonds": ["Si–C 1.89 Å, order 1.03"], "charges_e": ["Si +0.34"], "dipole_D": 0.4, "symmetry_number": 2}, "Hf(CH2SiH2CH2SiH2(cyclo[CHCHCHCHCH]))(N(CH3)2)3": {"spin": "singlet", "reacting_bonds": ["Hf–C 2.26 Å, order 0.93", "Si–C 1.91 Å, order 0.90"], "charges_e": ["Hf +0.68", "Si +0.33"], "dipole_D": 2.42, "symmetry_number": 1}}, "the_parted_bond_in_the_product": "Hf–C 5.39 Å, order 0.00", "reaction_enthalpy_at_298_K_kJ_mol": {"ωB97M-V": 45.3, "PW6B95-D3(BJ)": 54.4, "PBE0-D3(BJ)": 37.6, "r²SCAN-D4": 41.1, "range": "16.8 kJ/mol, 38% of their mean size", "signs": "agree"}, "of_which_zero_point_kJ_mol": 1.4, "reaction_entropy_at_298_K_J_mol_K": -163.6, "ωB97M-V_reaction_free_energy_at_1_bar_kJ_mol": {"100 °C": 107.6, "200 °C": 125.7, "300 °C": 143.9, "400 °C": 162.1}, "paths": [{"whole_spin": "singlet", "tries": 200, "path": "The lowest found. A lower one may exist.", "stages": [{"saddle_between": "the reactants' complex and the product, by descents on the potential, whose saddle is like this one", "imaginary_mode_cm-1": "131i", "enthalpy_over_the_free_reactants_at_298_K_kJ_mol": {"ωB97M-V": 194.1, "PW6B95-D3(BJ)": 178.0, "PBE0-D3(BJ)": 180.6, "r²SCAN-D4": 184.6, "range": "16.1 kJ/mol, 9% of their mean size", "signs": "agree"}, "of_which_zero_point_kJ_mol": 6.3, "entropy_at_298_K_J_mol_K": -196.2, "parting": ["Hf–C 2.56 Å, order 0.37; summed over that group's 5 donor atoms, 0.70", "Si–C 2.00 Å, order 0.80"], "forming": ["Hf–C 2.63 Å, order 0.30", "Si–C 2.57 Å, order 0.25"], "other_bonds_between_the_two": ["Hf–Si 2.92 Å, order 0.24", "Hf–H 2.25 Å, order 0.19", "C–Si 2.66 Å, order 0.21"], "charge_on_the_first_reactants_atoms_e": -0.05, "structure_Å": "Hf 0.00 0.00 0.00; C -1.59 2.38 1.22; H -2.26 3.07 0.67; H -1.88 2.42 2.29; H -0.57 2.79 1.15; N -1.64 1.03 0.70; C -2.96 0.46 0.87; H -3.00 -0.55 0.42; H -3.75 1.07 0.39; H -3.23 0.36 1.94; C 2.06 0.00 2.27; H 1.93 0.55 3.22; H 3.14 -0.19 2.14; H 1.56 -0.98 2.36; N 1.52 0.75 1.14; C 2.22 2.01 0.99; H 1.84 2.59 0.14; H 3.31 1.86 0.83; H 2.11 2.65 1.90; C -1.00 -1.73 2.24; H -2.03 -2.13 2.33; H -1.01 -0.69 2.61; H -0.35 -2.32 2.91; N -0.53 -1.78 0.86; C -0.50 -3.15 0.39; H -0.22 -3.19 -0.67; H 0.23 -3.77 0.95; H -1.49 -3.63 0.50; C 2.02 -0.01 -2.00; H 2.60 0.76 -1.49; C 1.68 -1.29 -1.45; H 1.93 -1.62 -0.43; C 1.26 -2.12 -2.51; H 0.92 -3.15 -2.42; C 1.36 -1.40 -3.71; H 1.10 -1.77 -4.70; C 1.83 -0.11 -3.42; H 2.08 0.66 -4.15; C -1.29 2.57 -3.31; H -1.11 2.53 -4.39; H -1.41 3.62 -3.02; Si 0.10 1.64 -2.42; H 0.12 2.03 -0.96; H 1.33 2.33 -2.88; C -1.18 0.09 -2.35; H -1.45 -0.71 -1.63; H -0.91 -0.47 -3.26; Si -2.55 1.31 -2.77; H -3.35 1.75 -1.61; H -3.47 0.81 -3.82"}]}], "rates": {"°C": [100, 200, 300, 400], "log10_rate_constant_cm3_per_molecule_and_s": {"ωB97M-V": [-43.9, -37.9, -34.0, -31.3], "PW6B95-D3(BJ)": [-41.6, -36.1, -32.6, -30.0], "PBE0-D3(BJ)": [-42.0, -36.4, -32.8, -30.2], "r²SCAN-D4": [-42.5, -36.9, -33.2, -30.5], "range": [2.3, 1.8, 1.4, 1.3]}, "ωB97M-V_log10_chance_per_collision": [-34.3, -28.4, -24.5, -21.8], "ωB97M-V_limited_at_300_°C_by": "a saddle", "ωB97M-V_tunnelling_factor_at_the_highest_saddle": [1.0, 1.0, 1.0, 1.0]}, "doubts": ["Some of these results are doubtful; see the notes after them."], "notes_on_the_results": {"doubts": ["The highest saddle is also held by another of the model's groups (Hf–H 2.25 Å, order 0.19). Unless that is a neighbouring group of the site itself, a surface may not offer it, so the saddle may lie too low."]}, "run_times": ["search over shapes, conformers and spins, with the learned potential OrbMol-v2, 2 runs (38 to 50 atoms): 230 to 410 s each on 16 vCPUs (AMD EPYC).", "ωB97X-D3(BJ) relaxations and vibrations, and single points in four functionals, in PySCF (38 atoms): 7,710 s on 16 vCPUs (AMD EPYC).", "search over shapes, conformers and spins, with the learned potential OrbMol-v2 (12 atoms): 24 s on 4 vCPUs (AMD EPYC).", "ωB97X-D3(BJ) relaxations and vibrations, and single points in four functionals, in PySCF (12 atoms): 348 s on 4 vCPUs (AMD EPYC).", "ωB97X-D3(BJ) relaxations and vibrations, and single points in four functionals, in PySCF (50 atoms): 16,969 s on 32 vCPUs (AMD EPYC).", "search for a reaction's path, with the learned potential OrbMol-v2 (50 atoms): 5,575 s on 16 vCPUs (AMD EPYC).", "ωB97X-D3(BJ) saddle search and vibrations, and single points in four functionals, in PySCF (50 atoms): 17,488 s on 32 vCPUs (AMD EPYC).", "search for a reaction's path, with the learned potential OrbMol-v2 (50 atoms): 3,355 s on 32 vCPUs (AMD EPYC)."]}